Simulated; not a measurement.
{"series": "Light impurities in Ti₅Si₃, at Ti vacancies", "what_changes": "the guest", "about": "These values are gathered from the members' own records, and the series may have further members that aren't given here. A pair of members is compared in the methods that have both. The methods disagree on it if two put it in opposite orders, each by more than any stated margin, and it's otherwise too close to tell if one is within that margin. Signs are counted likewise. A percentage is null where the mean size is within the margin. Agreement between methods doesn't show that they're right.", "quantities": [{"quantity": "the static solution energy from the guest's element, with the removed atom going to its own pure element, in eV", "methods_and_checks": ["Calculated in VASP, in an ideal crystal, at r²SCAN's structures, which began from learned potentials' searches. The other methods are single points. We found no sound measurement for this sort of guest and host, so these values are unchecked."], "members": [{"member": "H", "note": "The guest's element is taken as H₂ gas. Ti has 2 kinds of site, and its lowest vacancy found is on the Wyckoff site 4d alone, and on the site 6g with the guest, so the binding energy includes that move. The guest is hardly bound, or repelled, at the places tried near that vacancy, and one further off may bind it more.", "r²SCAN": 2.7, "r²SCAN+rVV10": 2.76, "PBEsol": 2.71, "RPBE": 2.69}, {"member": "He", "note": "The guest's element is taken as He gas. Ti has 2 kinds of site, and its lowest vacancy found is on the Wyckoff site 4d with or without the guest.", "r²SCAN": 4.29, "r²SCAN+rVV10": 4.33, "PBEsol": 4.29, "RPBE": 4.15}, {"member": "B", "note": "The guest's element is taken as α-rhombohedral B. Ti has 2 kinds of site, and its lowest vacancy found is on the Wyckoff site 4d with or without the guest. That vacancy isn't a plain one: with the guest a host atom takes another element's site. The guest is hardly bound, or repelled, at the places tried near that vacancy, and one further off may bind it more.", "r²SCAN": 2.89, "r²SCAN+rVV10": 2.87, "PBEsol": 2.61, "RPBE": 2.65}, {"member": "C", "note": "The guest's element is taken as diamond, which is not its standard state. Ti has 2 kinds of site, and its lowest vacancy found is on the Wyckoff site 4d alone, and on the site 6g with the guest, so the binding energy includes that move. The guest is hardly bound, or repelled, at the places tried near that vacancy, and one further off may bind it more.", "r²SCAN": 2.35, "r²SCAN+rVV10": 2.44, "PBEsol": 2.52, "RPBE": 2.24}, {"member": "N", "note": "The guest's element is taken as N₂ gas. Ti has 2 kinds of site, and its lowest vacancy found is on the Wyckoff site 4d alone, and on the site 6g with the guest, so the binding energy includes that move. The guest is hardly bound, or repelled, at the places tried near that vacancy, and one further off may bind it more.", "r²SCAN": 0.09, "r²SCAN+rVV10": 0.04, "PBEsol": 0.08, "RPBE": 0.54}, {"member": "O", "note": "The guest's element is taken as O₂ gas. Ti has 2 kinds of site, and its lowest vacancy found is on the Wyckoff site 4d alone, and on the site 6g with the guest, so the binding energy includes that move. The guest is hardly bound, or repelled, at the places tried near that vacancy, and one further off may bind it more.", "r²SCAN": -2.23, "r²SCAN+rVV10": -2.27, "PBEsol": -2.08, "RPBE": -1.66}, {"member": "F", "note": "The guest's element is taken as F₂ gas. Ti has 2 kinds of site, and its lowest vacancy found is on the Wyckoff site 4d alone, and on the site 6g with the guest, so the binding energy includes that move. The guest is hardly bound, or repelled, at the places tried near that vacancy, and one further off may bind it more.", "r²SCAN": -1.28, "r²SCAN+rVV10": -1.27, "PBEsol": -0.86, "RPBE": -0.72}, {"member": "P", "note": "The guest's element is taken as P₂ gas, which is not its standard state. Ti has 2 kinds of site, and its lowest vacancy found is on the Wyckoff site 4d with or without the guest. That vacancy isn't a plain one: with the guest a host atom takes another element's site. The guest is hardly bound, or repelled, at the places tried near that vacancy, and one further off may bind it more.", "r²SCAN": -0.09, "r²SCAN+rVV10": -0.3, "PBEsol": -0.64, "RPBE": 0.13}, {"member": "S", "note": "The guest's element is taken as S₂ gas, which is not its standard state. Ti has 2 kinds of site, and its lowest vacancy found is on the Wyckoff site 4d alone, and on the site 6g with the guest, so the binding energy includes that move. The guest is hardly bound, or repelled, at the places tried near that vacancy, and one further off may bind it more.", "r²SCAN": -0.35, "r²SCAN+rVV10": -0.47, "PBEsol": -0.58, "RPBE": -0.02}, {"member": "Cl", "note": "The guest's element is taken as Cl₂ gas. Ti has 2 kinds of site, and its lowest vacancy found is on the Wyckoff site 4d alone, and on the site 6g with the guest, so the binding energy includes that move. The guest is hardly bound, or repelled, at the places tried near that vacancy, and one further off may bind it more.", "r²SCAN": 1.1, "r²SCAN+rVV10": 0.99, "PBEsol": 1.04, "RPBE": 1.54}, {"member": "Ar", "note": "The guest's element is taken as Ar gas. Ti has 2 kinds of site, and its lowest vacancy found is on the Wyckoff site 4d alone, and on the site 6g with the guest, so the binding energy includes that move.", "r²SCAN": 6.85, "r²SCAN+rVV10": 6.77, "PBEsol": 6.64, "RPBE": 7.06}, {"member": "Br", "note": "The guest's element is taken as Br₂ gas, which is not its standard state. Ti has 2 kinds of site, and its lowest vacancy found is on the Wyckoff site 4d alone, and on the site 6g with the guest, so the binding energy includes that move.", "r²SCAN": 2.27, "r²SCAN+rVV10": 2.14, "PBEsol": 2.03, "RPBE": 2.58}, {"member": "I", "note": "The guest's element is taken as I₂ gas, which is not its standard state. Ti has 2 kinds of site, and its lowest vacancy found is on the Wyckoff site 4d alone, and on the site 6g with the guest, so the binding energy includes that move.", "r²SCAN": 3.99, "r²SCAN+rVV10": 3.79, "PBEsol": 3.44, "RPBE": 4.02}], "agreement": {"margin": 0.03, "all methods": {"on_each_member's_sign": {"agree": 11, "disagree": 1, "too_close_to_tell": 1}, "on_each_pair's_order": {"agree": 75, "disagree": 3}}, "r²SCAN+rVV10 against r²SCAN": {"on_each_member's_sign": {"agree": 13, "disagree": 0}, "on_each_pair's_order": {"agree": 78, "disagree": 0}, "mean_difference": -0.0585, "mean_absolute_difference_as_percent_of_the_mean_size": 3.8, "mean_absolute_difference_in_changes_between_members_as_percent_of_their_mean_size": 3.8}, "PBEsol against r²SCAN": {"on_each_member's_sign": {"agree": 13, "disagree": 0}, "on_each_pair's_order": {"agree": 76, "disagree": 2}, "mean_difference": -0.106, "mean_absolute_difference_as_percent_of_the_mean_size": 9.4, "mean_absolute_difference_in_changes_between_members_as_percent_of_their_mean_size": 10.9}, "RPBE against r²SCAN": {"on_each_member's_sign": {"agree": 11, "disagree": 1, "too_close_to_tell": 1}, "on_each_pair's_order": {"agree": 76, "disagree": 2}, "mean_difference": 0.202, "mean_absolute_difference_as_percent_of_the_mean_size": 11.9, "mean_absolute_difference_in_changes_between_members_as_percent_of_their_mean_size": 11.0}}}, {"quantity": "the static binding energy of an interstitial guest to the vacancy, positive where they attract, in eV", "methods_and_checks": ["Calculated in VASP, in an ideal crystal, at r²SCAN's structures, which began from learned potentials' searches. The other methods are single points. We found no sound measurement for this sort of guest and host, so these values are unchecked."], "members": [{"member": "H", "note": "Ti has 2 kinds of site, and its lowest vacancy found is on the Wyckoff site 4d alone, and on the site 6g with the guest, so the binding energy includes that move. The guest is hardly bound, or repelled, at the places tried near that vacancy, and one further off may bind it more.", "r²SCAN": -0.43, "r²SCAN+rVV10": -0.48, "PBEsol": -0.48, "RPBE": -0.4}, {"member": "He", "note": "Ti has 2 kinds of site, and its lowest vacancy found is on the Wyckoff site 4d with or without the guest.", "r²SCAN": 0.86, "r²SCAN+rVV10": 0.86, "PBEsol": 0.78, "RPBE": 0.91}, {"member": "B", "note": "Ti has 2 kinds of site, and its lowest vacancy found is on the Wyckoff site 4d with or without the guest. That vacancy isn't a plain one: with the guest a host atom takes another element's site. The guest is hardly bound, or repelled, at the places tried near that vacancy, and one further off may bind it more.", "r²SCAN": -1.08, "r²SCAN+rVV10": -1.04, "PBEsol": -0.74, "RPBE": -0.98}, {"member": "C", "note": "Ti has 2 kinds of site, and its lowest vacancy found is on the Wyckoff site 4d alone, and on the site 6g with the guest, so the binding energy includes that move. The guest is hardly bound, or repelled, at the places tried near that vacancy, and one further off may bind it more.", "r²SCAN": -1.48, "r²SCAN+rVV10": -1.55, "PBEsol": -1.53, "RPBE": -1.39}, {"member": "N", "note": "Ti has 2 kinds of site, and its lowest vacancy found is on the Wyckoff site 4d alone, and on the site 6g with the guest, so the binding energy includes that move. The guest is hardly bound, or repelled, at the places tried near that vacancy, and one further off may bind it more.", "r²SCAN": -1.09, "r²SCAN+rVV10": -1.16, "PBEsol": -1.16, "RPBE": -1.0}, {"member": "O", "note": "Ti has 2 kinds of site, and its lowest vacancy found is on the Wyckoff site 4d alone, and on the site 6g with the guest, so the binding energy includes that move. The guest is hardly bound, or repelled, at the places tried near that vacancy, and one further off may bind it more.", "r²SCAN": -0.6, "r²SCAN+rVV10": -0.66, "PBEsol": -0.64, "RPBE": -0.52}, {"member": "F", "note": "Ti has 2 kinds of site, and its lowest vacancy found is on the Wyckoff site 4d alone, and on the site 6g with the guest, so the binding energy includes that move. The guest is hardly bound, or repelled, at the places tried near that vacancy, and one further off may bind it more.", "r²SCAN": -0.09, "r²SCAN+rVV10": -0.14, "PBEsol": -0.1, "RPBE": -0.04}, {"member": "P", "note": "Ti has 2 kinds of site, and its lowest vacancy found is on the Wyckoff site 4d with or without the guest. That vacancy isn't a plain one: with the guest a host atom takes another element's site. The guest is hardly bound, or repelled, at the places tried near that vacancy, and one further off may bind it more.", "r²SCAN": -0.32, "r²SCAN+rVV10": -0.26, "PBEsol": -0.01, "RPBE": -0.27}, {"member": "S", "note": "Ti has 2 kinds of site, and its lowest vacancy found is on the Wyckoff site 4d alone, and on the site 6g with the guest, so the binding energy includes that move. The guest is hardly bound, or repelled, at the places tried near that vacancy, and one further off may bind it more.", "r²SCAN": -0.51, "r²SCAN+rVV10": -0.56, "PBEsol": -0.55, "RPBE": -0.47}, {"member": "Cl", "note": "Ti has 2 kinds of site, and its lowest vacancy found is on the Wyckoff site 4d alone, and on the site 6g with the guest, so the binding energy includes that move. The guest is hardly bound, or repelled, at the places tried near that vacancy, and one further off may bind it more.", "r²SCAN": 0.03, "r²SCAN+rVV10": -0.02, "PBEsol": -0.04, "RPBE": 0.08}, {"member": "Ar", "note": "Ti has 2 kinds of site, and its lowest vacancy found is on the Wyckoff site 4d alone, and on the site 6g with the guest, so the binding energy includes that move.", "r²SCAN": 0.89, "r²SCAN+rVV10": 0.85, "PBEsol": 0.8, "RPBE": 0.99}, {"member": "Br", "note": "Ti has 2 kinds of site, and its lowest vacancy found is on the Wyckoff site 4d alone, and on the site 6g with the guest, so the binding energy includes that move.", "r²SCAN": 0.37, "r²SCAN+rVV10": 0.34, "PBEsol": 0.33, "RPBE": 0.4}, {"member": "I", "note": "Ti has 2 kinds of site, and its lowest vacancy found is on the Wyckoff site 4d alone, and on the site 6g with the guest, so the binding energy includes that move.", "r²SCAN": 1.09, "r²SCAN+rVV10": 1.09, "PBEsol": 1.08, "RPBE": 1.08}], "agreement": {"margin": 0.03, "all methods": {"on_each_member's_sign": {"agree": 11, "disagree": 1, "too_close_to_tell": 1}, "on_each_pair's_order": {"agree": 74, "disagree": 1, "too_close_to_tell": 3}}, "r²SCAN+rVV10 against r²SCAN": {"on_each_member's_sign": {"agree": 12, "disagree": 0, "too_close_to_tell": 1}, "on_each_pair's_order": {"agree": 76, "disagree": 0, "too_close_to_tell": 2}, "mean_difference": -0.0285, "mean_absolute_difference_as_percent_of_the_mean_size": 6.4, "mean_absolute_difference_in_changes_between_members_as_percent_of_their_mean_size": 4.7}, "PBEsol against r²SCAN": {"on_each_member's_sign": {"agree": 11, "disagree": 0, "too_close_to_tell": 2}, "on_each_pair's_order": {"agree": 74, "disagree": 1, "too_close_to_tell": 3}, "mean_difference": 0.00769, "mean_absolute_difference_as_percent_of_the_mean_size": 13.6, "mean_absolute_difference_in_changes_between_members_as_percent_of_their_mean_size": 13.3}, "RPBE against r²SCAN": {"on_each_member's_sign": {"agree": 12, "disagree": 0, "too_close_to_tell": 1}, "on_each_pair's_order": {"agree": 76, "disagree": 0, "too_close_to_tell": 2}, "mean_difference": 0.0577, "mean_absolute_difference_as_percent_of_the_mean_size": 8.7, "mean_absolute_difference_in_changes_between_members_as_percent_of_their_mean_size": 3.9}}}]}